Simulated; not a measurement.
{"material": "P6₃mc ZnO(10-10) on P4₂/mnm SnO₂(110)", "family": "junctions of semiconductors and insulators", "design": {"substrate": "SnO2", "film": "ZnO", "fit": 1}, "method": "One abrupt interface between two stoichiometric slabs in vacuum, at 0 K, with the film strained to the substrate. Indices are on the axes of each space group's standard setting. Each crystal was relaxed beforehand in r²SCAN+rVV10 in VASP. The learned potential PET-MAD ranked its faces and endings, and with D3 chose the arrangement, and but for magnetic metals and some other magnets set the film's thinning and inner displacements and each slab's far face, which DFT holds as they are. r²SCAN+rVV10 in our DFT code (PAW, 480 eV, dipole correction) relaxed up to 6 Å on each side of the interface, and the same atoms of each slab alone, for up to three pairs of endings. The values are those of the pair with the highest work of separation less the cost of its two cuts, which is the potential's less what the bare slabs gain in DFT. Band edges are those of the unstrained bulk crystals in HSE06, plus any spin–orbit shift from r²SCAN in VASP, lined up by the atoms' potentials in each slab's middle, and followed to the interface along any field there.", "check_against_measurements": {"summary": "The valence offsets were compared with published measurements on 103 pairs, whatever face was measured, and the conduction offsets on 40, many of them derived from measured gaps. They were 0.91 and 0.93 eV off (root mean square). Half of the valence offsets were within 0.38 eV, but 19 missed by over 1 eV, and the worst by 3.9 eV. Sorted afterwards, those with a face that is said to be made neutral by a partly filled plane, or with a warning of a field, did no better than predicting no change, and those with a gap of over 6 eV were about 1.2 eV off. The work and the dipole are unchecked. About a fifth of the library was added after this comparison: most of its magnets, ordered alloys and semimetals, every crystal of over 24 atoms, and those with Pr, Nd or a noble gas.", "properties": {"valence offset": {"bar": "missed, with a mean error in a change of 0.92 eV, against a bar of 0.35 and 1.76 for predicting no change", "least_change_taken_as_resolved": "0.95 eV"}, "conduction offset": {"bar": "missed, with a mean error in a change of 0.70 eV, against a bar of 0.35 and 1.42 for predicting no change", "least_change_taken_as_resolved": "0.95 eV"}}}, "warnings": ["Nothing tests how far the two crystals would react in time, or whether this interface could be grown. Other faces, endings or oxygen contents can give very different values."], "substrate": {"formula": "SnO2", "space_group": "P4_2/mnm", "lattice_lengths_A": [4.752, 4.752, 3.205], "face": "(110)", "cells_in_the_ending": 1, "outer_planes_before_relaxing": "O, Sn₂O₂ at 1.3 Å, O at 2.6 Å", "on_the_relaxed_bare_face": "each element's outermost atom lies at a depth of 0.0 Å for O and 1.2 Å for Sn", "hse06_gap_eV": 2.85, "r2scan_rvv10_gap_without_spin_orbit_coupling_eV": 1.75, "spin_orbit_coupling_included": true, "bare_ionisation_energy_eV": 9.12, "bare_electron_affinity_eV": 6.27}, "film": {"formula": "ZnO", "space_group": "P6_3mc", "lattice_lengths_A": [3.232, 3.232, 5.202], "face": "(10-10)", "cells_in_the_ending": 1, "outer_planes_before_relaxing": "ZnO, ZnO at 0.9 Å, ZnO at 2.8 Å", "on_the_relaxed_bare_face": "each element's outermost atom lies at a depth of 0.0 Å for O and 0.3 Å for Zn", "note": "The lattice lengths are the unstrained crystal's, and the bare levels the strained film's.", "hse06_gap_eV": 2.52, "r2scan_rvv10_gap_without_spin_orbit_coupling_eV": 1.19, "spin_orbit_coupling_included": true, "bare_ionisation_energy_eV": 7.08, "bare_electron_affinity_eV": 4.56}, "fit": "4 cells of ZnO(10-10) on 3 of SnO₂(110), with [1-210] along [001], in 64.6 Å² and 236 atoms; the film is strained by −0.8% and −3.1% in the plane and +2.3% along its normal", "values": {"valence_offset_eV": 0.75, "conduction_offset_eV": 0.42, "work_of_separation_J_per_m2": 1.4, "shortest_distance_across_A": 1.87, "interface_dipole_eV": -1.29, "alignment": "staggered (type II), with the lower conduction edge in SnO₂ and the higher valence edge in ZnO"}, "standard_errors": {}, "definitions": {"valence_offset_eV": "The film's valence edge less the substrate's.", "conduction_offset_eV": "The film's conduction edge less the substrate's.", "work_of_separation_J_per_m2": "The energy to part the interface into two relaxed slabs, with the film still strained.", "shortest_distance_across_A": "The shortest distance between an atom of the substrate and one of the film.", "interface_dipole_eV": "How far joining raises the film's levels against the substrate's, from where a common vacuum level puts them."}, "search": ["the learned potential PET-MAD, with D3's dispersion, relaxed 32 placings, and has a work of separation of 1.31 J/m² for this one", "SnO₂ ends, before relaxing and in one cell of its face, in O, Sn₂O₂ at 1.3 Å, O at 2.6 Å", "ZnO ends, before relaxing and in one cell of its face, in ZnO, ZnO at 0.9 Å, ZnO at 2.8 Å"], "other_endings": [], "bonding": "shortest distance across 1.87 Å (Zn–O, the film's atom first); contacts within 1.17 times their covalent radii and 0.7 Å of both atoms' shortest: Zn–O 4.6 per nm² at 1.87–1.95 Å, O–Sn 4.6 per nm² at 2.14–2.35 Å", "structure": {"cell_A": [[3.205, 0.0, 0.0], [0.0, 20.161, 0.0], [0.0, 0.0, 56.0]], "symbols": "O Sn Sn O O O O Sn Sn O O O O Sn Sn O O O O Sn Sn O O O O Sn Sn O O O O Sn Sn O O O O Sn Sn O O O O Sn Sn O O O O Sn Sn O O O O Sn Sn O O O O Sn Sn O O O O Sn Sn O O O O Sn Sn O O O O Sn Sn O O O O Sn Sn O O O O Sn Sn O O O O Sn Sn O O O O Sn Sn O O O Zn O Zn O Zn O Zn O Zn O Zn O Zn O Zn O Zn O Zn O Zn O Zn O Zn O Zn O Zn O Zn O Zn O Zn O Zn O Zn O Zn O Zn O Zn O Zn O Zn O Zn O Zn O Zn O Zn O Zn O Zn O Zn O Zn O Zn O Zn O Zn O Zn O Zn O Zn O Zn O Zn O Zn O Zn O Zn O Zn O Zn O Zn O Zn O Zn O Zn O Zn O Zn O Zn O Zn O Zn O Zn O Zn O Zn O Zn O Zn O Zn O Zn O Zn O Zn O", "substrate_atoms": 108, "positions_from_the_learned_potential_A": [[3.2, 6.72, 7.1], [3.2, 3.36, 8.54], [1.6, 6.72, 8.27], [1.6, 2.11, 8.28], [1.6, 4.6, 8.28], [0.0, 6.72, 9.72], [3.2, 3.36, 10.53], [3.2, 20.16, 11.76], [1.6, 3.36, 11.85], [1.6, 5.4, 11.81], [1.6, 1.31, 11.81], [0.0, 3.36, 13.11], [0.0, 0.0, 13.86], [0.0, 3.36, 15.16], [1.6, 0.0, 15.16], [1.6, 2.05, 15.16], [1.6, 4.67, 15.16], [0.0, 0.0, 16.47], [0.0, 3.36, 17.22], [0.0, 0.0, 18.52], [1.6, 3.36, 18.52], [1.6, 5.41, 18.52], [1.6, 1.31, 18.52], [0.0, 3.36, 19.83], [0.0, 0.0, 20.58], [3.2, 3.36, 21.86], [1.6, 20.15, 21.91], [1.6, 2.05, 21.93], [1.6, 4.66, 21.86], [0.0, 0.01, 23.26], [3.2, 3.43, 23.91], [0.0, 20.01, 25.36], [1.6, 3.35, 25.22], [1.6, 5.53, 25.59], [1.6, 1.16, 25.53], [3.2, 3.13, 26.4], [3.2, 13.44, 7.1], [3.2, 10.08, 8.54], [1.6, 13.44, 8.27], [1.6, 8.83, 8.28], [1.6, 11.32, 8.28], [0.0, 13.44, 9.72], [3.2, 10.08, 10.53], [3.2, 6.72, 11.76], [1.6, 10.08, 11.85], [1.6, 12.12, 11.81], [1.6, 8.03, 11.81], [0.0, 10.08, 13.11], [0.0, 6.72, 13.86], [0.0, 10.08, 15.16], [1.6, 6.72, 15.16], [1.6, 8.77, 15.16], [1.6, 11.39, 15.16], [0.0, 6.72, 16.47], [0.0, 10.08, 17.22], [0.0, 6.72, 18.52], [1.6, 10.08, 18.52], [1.6, 12.13, 18.52], [1.6, 8.03, 18.52], [0.0, 10.08, 19.83], [0.0, 6.72, 20.58], [0.0, 10.09, 21.85], [1.6, 6.72, 21.89], [1.6, 8.77, 21.9], [1.6, 11.39, 21.83], [0.0, 6.62, 23.22], [0.0, 10.23, 23.86], [0.0, 6.92, 25.27], [1.61, 10.17, 25.15], [1.61, 12.2, 25.41], [1.61, 8.13, 24.97], [0.0, 10.21, 26.42], [3.2, 0.0, 7.1], [3.2, 16.8, 8.54], [1.6, 20.16, 8.27], [1.6, 15.55, 8.28], [1.6, 18.04, 8.28], [0.0, 20.16, 9.72], [3.2, 16.8, 10.53], [3.2, 13.44, 11.76], [1.6, 16.8, 11.85], [1.6, 18.84, 11.81], [1.6, 14.75, 11.81], [0.0, 16.8, 13.11], [0.0, 13.44, 13.86], [0.0, 16.8, 15.16], [1.6, 13.44, 15.16], [1.6, 15.49, 15.16], [1.6, 18.11, 15.16], [0.0, 13.44, 16.47], [0.0, 16.8, 17.22], [0.0, 13.44, 18.52], [1.6, 16.8, 18.52], [1.6, 18.85, 18.52], [1.6, 14.75, 18.52], [0.0, 16.8, 19.83], [0.0, 13.44, 20.58], [0.0, 16.79, 21.83], [1.6, 13.43, 21.9], [1.6, 15.48, 21.86], [1.6, 18.1, 21.87], [0.0, 13.42, 23.23], [0.0, 16.76, 23.84], [0.0, 13.47, 25.33], [1.6, 16.73, 25.12], [1.6, 18.76, 25.23], [1.61, 14.71, 25.25], [0.0, 16.62, 26.35], [0.02, 19.47, 48.57], [0.02, 16.24, 48.9], [1.63, 16.76, 48.01], [1.63, 18.71, 47.88], [1.63, 19.29, 45.98], [1.63, 16.2, 46.05], [0.03, 16.74, 45.08], [0.03, 18.71, 45.04], [0.03, 19.27, 43.18], [0.03, 16.2, 43.18], [1.63, 16.75, 42.2], [1.63, 18.72, 42.19], [1.63, 19.27, 40.31], [1.63, 16.2, 40.32], [0.03, 16.75, 39.33], [0.03, 18.72, 39.33], [0.03, 19.27, 37.45], [0.03, 16.2, 37.46], [1.63, 16.75, 36.47], [1.63, 18.72, 36.47], [1.63, 19.27, 34.59], [1.63, 16.2, 34.59], [0.03, 16.75, 33.61], [0.03, 18.72, 33.6], [0.02, 19.19, 31.66], [0.02, 16.15, 31.72], [1.62, 16.73, 30.74], [1.62, 18.76, 30.55], [1.61, 19.66, 28.68], [1.61, 16.29, 28.84], [0.01, 17.23, 28.12], [0.01, 19.26, 27.62], [0.02, 14.42, 48.57], [0.02, 11.2, 48.9], [1.63, 11.72, 48.01], [1.63, 13.67, 47.88], [1.63, 14.25, 45.98], [1.63, 11.16, 46.05], [0.03, 11.7, 45.08], [0.03, 13.67, 45.04], [0.03, 14.23, 43.18], [0.03, 11.16, 43.18], [1.63, 11.71, 42.2], [1.63, 13.68, 42.19], [1.63, 14.23, 40.31], [1.63, 11.16, 40.32], [0.03, 11.71, 39.33], [0.03, 13.68, 39.33], [0.03, 14.23, 37.45], [0.03, 11.16, 37.46], [1.63, 11.71, 36.47], [1.63, 13.68, 36.47], [1.63, 14.23, 34.59], [1.63, 11.16, 34.59], [0.03, 11.71, 33.61], [0.03, 13.68, 33.6], [0.02, 14.12, 31.59], [0.02, 11.29, 31.69], [1.62, 11.6, 30.55], [1.62, 13.64, 30.47], [1.61, 14.28, 28.51], [1.62, 10.75, 28.77], [0.01, 11.48, 27.9], [0.01, 13.47, 27.54], [0.02, 9.38, 48.57], [0.02, 6.16, 48.9], [1.63, 6.68, 48.01], [1.63, 8.63, 47.88], [1.63, 9.21, 45.98], [1.63, 6.12, 46.05], [0.03, 6.66, 45.08], [0.03, 8.63, 45.04], [0.03, 9.19, 43.18], [0.03, 6.12, 43.18], [1.63, 6.67, 42.2], [1.63, 8.64, 42.19], [1.63, 9.19, 40.31], [1.63, 6.12, 40.32], [0.03, 6.67, 39.33], [0.03, 8.64, 39.33], [0.03, 9.19, 37.45], [0.03, 6.12, 37.46], [1.63, 6.67, 36.47], [1.63, 8.64, 36.47], [1.63, 9.19, 34.59], [1.63, 6.12, 34.59], [0.03, 6.67, 33.61], [0.03, 8.64, 33.6], [0.03, 9.32, 31.69], [0.03, 6.17, 31.77], [1.63, 6.94, 31.0], [1.63, 8.82, 30.7], [1.64, 8.61, 28.41], [1.64, 6.48, 29.15], [0.04, 6.04, 28.09], [0.02, 7.74, 27.28], [0.02, 4.34, 48.57], [0.02, 1.12, 48.9], [1.63, 1.64, 48.01], [1.63, 3.59, 47.88], [1.63, 4.17, 45.98], [1.63, 1.08, 46.05], [0.03, 1.61, 45.08], [0.03, 3.59, 45.04], [0.03, 4.15, 43.18], [0.03, 1.08, 43.18], [1.63, 1.63, 42.2], [1.63, 3.6, 42.19], [1.63, 4.15, 40.31], [1.63, 1.08, 40.32], [0.03, 1.63, 39.33], [0.03, 3.6, 39.33], [0.03, 4.15, 37.45], [0.03, 1.08, 37.46], [1.63, 1.63, 36.47], [1.63, 3.6, 36.47], [1.63, 4.15, 34.59], [1.63, 1.08, 34.59], [0.03, 1.63, 33.61], [0.03, 3.6, 33.6], [0.03, 4.24, 31.85], [0.02, 0.98, 31.76], [1.63, 1.57, 30.84], [1.64, 3.49, 31.16], [1.65, 4.48, 29.57], [1.62, 1.46, 28.89], [0.02, 2.29, 28.13], [0.05, 4.19, 28.65]], "relaxed_positions_A": [[3.2, 6.72, 7.1], [3.2, 3.36, 8.54], [1.6, 6.72, 8.27], [1.6, 2.11, 8.28], [1.6, 4.6, 8.28], [0.0, 6.72, 9.72], [3.2, 3.36, 10.53], [3.2, 20.16, 11.76], [1.6, 3.36, 11.85], [1.6, 5.4, 11.81], [1.6, 1.31, 11.81], [0.0, 3.36, 13.11], [0.0, 0.0, 13.86], [0.0, 3.36, 15.16], [1.6, 0.0, 15.16], [1.6, 2.05, 15.16], [1.6, 4.67, 15.16], [0.0, 0.0, 16.47], [0.0, 3.36, 17.22], [0.0, 0.0, 18.52], [1.6, 3.36, 18.52], [1.6, 5.41, 18.52], [1.6, 1.31, 18.52], [0.0, 3.36, 19.83], [0.0, 0.0, 20.58], [3.21, 3.36, 21.86], [1.6, 20.15, 21.92], [1.61, 2.06, 21.92], [1.61, 4.66, 21.85], [0.0, 0.01, 23.26], [3.2, 3.42, 23.9], [0.0, 20.01, 25.37], [1.6, 3.36, 25.22], [1.6, 5.52, 25.57], [1.6, 1.16, 25.51], [3.2, 3.13, 26.41], [3.2, 13.44, 7.1], [3.2, 10.08, 8.54], [1.6, 13.44, 8.27], [1.6, 8.83, 8.28], [1.6, 11.32, 8.28], [0.0, 13.44, 9.72], [3.2, 10.08, 10.53], [3.2, 6.72, 11.76], [1.6, 10.08, 11.85], [1.6, 12.12, 11.81], [1.6, 8.03, 11.81], [0.0, 10.08, 13.11], [0.0, 6.72, 13.86], [0.0, 10.08, 15.16], [1.6, 6.72, 15.16], [1.6, 8.77, 15.16], [1.6, 11.39, 15.16], [0.0, 6.72, 16.47], [0.0, 10.08, 17.22], [0.0, 6.72, 18.52], [1.6, 10.08, 18.52], [1.6, 12.13, 18.52], [1.6, 8.03, 18.52], [0.0, 10.08, 19.83], [0.0, 6.72, 20.58], [0.0, 10.09, 21.85], [1.6, 6.72, 21.89], [1.6, 8.77, 21.89], [1.6, 11.39, 21.83], [0.0, 6.63, 23.22], [0.0, 10.22, 23.86], [0.0, 6.91, 25.27], [1.6, 10.16, 25.16], [1.61, 12.19, 25.39], [1.6, 8.13, 24.95], [0.0, 10.21, 26.43], [3.2, 0.0, 7.1], [3.2, 16.8, 8.54], [1.6, 20.16, 8.27], [1.6, 15.55, 8.28], [1.6, 18.04, 8.28], [0.0, 20.16, 9.72], [3.2, 16.8, 10.53], [3.2, 13.44, 11.76], [1.6, 16.8, 11.85], [1.6, 18.84, 11.81], [1.6, 14.75, 11.81], [0.0, 16.8, 13.11], [0.0, 13.44, 13.86], [0.0, 16.8, 15.16], [1.6, 13.44, 15.16], [1.6, 15.49, 15.16], [1.6, 18.11, 15.16], [0.0, 13.44, 16.47], [0.0, 16.8, 17.22], [0.0, 13.44, 18.52], [1.6, 16.8, 18.52], [1.6, 18.85, 18.52], [1.6, 14.75, 18.52], [0.0, 16.8, 19.83], [0.0, 13.44, 20.58], [0.0, 16.79, 21.83], [1.6, 13.44, 21.9], [1.6, 15.49, 21.85], [1.6, 18.11, 21.87], [0.0, 13.42, 23.24], [0.0, 16.76, 23.83], [0.0, 13.47, 25.34], [1.61, 16.73, 25.12], [1.61, 18.76, 25.22], [1.61, 14.71, 25.25], [0.0, 16.61, 26.35], [0.02, 19.46, 48.57], [0.02, 16.24, 48.9], [1.62, 16.76, 48.01], [1.62, 18.71, 47.88], [1.62, 19.29, 45.98], [1.62, 16.2, 46.06], [0.02, 16.73, 45.08], [0.02, 18.71, 45.04], [0.02, 19.27, 43.18], [0.02, 16.2, 43.18], [1.62, 16.75, 42.2], [1.62, 18.72, 42.2], [1.62, 19.27, 40.32], [1.62, 16.2, 40.32], [0.02, 16.75, 39.34], [0.02, 18.72, 39.33], [0.02, 19.27, 37.45], [0.02, 16.2, 37.46], [1.62, 16.75, 36.47], [1.62, 18.72, 36.47], [1.62, 19.27, 34.59], [1.62, 16.2, 34.59], [0.02, 16.75, 33.61], [0.02, 18.72, 33.61], [0.02, 19.18, 31.66], [0.02, 16.15, 31.72], [1.62, 16.72, 30.74], [1.62, 18.75, 30.53], [1.61, 19.66, 28.68], [1.61, 16.29, 28.84], [0.01, 17.23, 28.13], [0.01, 19.27, 27.6], [0.02, 14.42, 48.57], [0.02, 11.2, 48.9], [1.62, 11.72, 48.01], [1.62, 13.67, 47.88], [1.62, 14.25, 45.98], [1.62, 11.16, 46.06], [0.02, 11.69, 45.08], [0.02, 13.67, 45.04], [0.02, 14.23, 43.18], [0.02, 11.16, 43.18], [1.62, 11.71, 42.2], [1.62, 13.68, 42.2], [1.62, 14.23, 40.32], [1.62, 11.16, 40.32], [0.02, 11.71, 39.34], [0.02, 13.68, 39.33], [0.02, 14.23, 37.45], [0.02, 11.16, 37.46], [1.62, 11.71, 36.47], [1.62, 13.68, 36.47], [1.62, 14.23, 34.59], [1.62, 11.16, 34.59], [0.02, 11.71, 33.61], [0.02, 13.68, 33.61], [0.02, 14.12, 31.6], [0.02, 11.29, 31.69], [1.62, 11.61, 30.56], [1.62, 13.65, 30.47], [1.61, 14.28, 28.52], [1.61, 10.75, 28.78], [0.01, 11.48, 27.91], [0.01, 13.48, 27.54], [0.02, 9.38, 48.57], [0.02, 6.16, 48.9], [1.62, 6.68, 48.01], [1.62, 8.63, 47.88], [1.62, 9.21, 45.98], [1.62, 6.12, 46.06], [0.02, 6.65, 45.08], [0.02, 8.63, 45.04], [0.02, 9.19, 43.18], [0.02, 6.12, 43.18], [1.62, 6.67, 42.2], [1.62, 8.64, 42.2], [1.62, 9.19, 40.32], [1.62, 6.12, 40.32], [0.02, 6.67, 39.34], [0.02, 8.64, 39.33], [0.02, 9.19, 37.45], [0.02, 6.12, 37.46], [1.62, 6.67, 36.47], [1.62, 8.64, 36.47], [1.62, 9.19, 34.59], [1.62, 6.12, 34.59], [0.02, 6.67, 33.61], [0.02, 8.64, 33.61], [0.02, 9.32, 31.7], [0.02, 6.16, 31.77], [1.63, 6.95, 31.01], [1.62, 8.83, 30.69], [1.63, 8.62, 28.42], [1.63, 6.49, 29.15], [0.03, 6.04, 28.1], [0.02, 7.73, 27.25], [0.02, 4.34, 48.57], [0.02, 1.12, 48.9], [1.62, 1.64, 48.01], [1.62, 3.59, 47.88], [1.62, 4.17, 45.98], [1.62, 1.08, 46.06], [0.02, 1.61, 45.08], [0.02, 3.59, 45.04], [0.02, 4.15, 43.18], [0.02, 1.08, 43.18], [1.62, 1.63, 42.2], [1.62, 3.6, 42.2], [1.62, 4.15, 40.32], [1.62, 1.08, 40.32], [0.02, 1.63, 39.34], [0.02, 3.6, 39.33], [0.02, 4.15, 37.45], [0.02, 1.08, 37.46], [1.62, 1.63, 36.47], [1.62, 3.6, 36.47], [1.62, 4.15, 34.59], [1.62, 1.08, 34.59], [0.02, 1.63, 33.61], [0.02, 3.6, 33.61], [0.03, 4.23, 31.85], [0.02, 0.97, 31.76], [1.62, 1.57, 30.85], [1.63, 3.48, 31.16], [1.64, 4.49, 29.58], [1.62, 1.45, 28.88], [0.02, 2.29, 28.14], [0.04, 4.2, 28.65]], "largest_force_eV_per_A": 0.062}, "run_times": ["structure search with the learned potential PET-MAD and D3 (236 atoms): 705 s on 16 vCPUs (AMD EPYC).", "r²SCAN+rVV10 potentials and edges of a bulk crystal in our DFT code, 2 runs (4 to 6 atoms): 4 to 6 s each on 16 vCPUs (AMD EPYC, Intel Xeon).", "HSE06 band edges of a bulk crystal in our DFT code, 2 runs (4 to 6 atoms): 5 to 13 s each on 16 vCPUs (AMD EPYC, Intel Xeon).", "r²SCAN+rVV10 relaxation of a slab in our DFT code (236 atoms): 1,584 s on 60 vCPUs (AMD EPYC).", "r²SCAN+rVV10 single point of a slab in our DFT code (236 atoms): 746 s on 60 vCPUs (AMD EPYC).", "r²SCAN+rVV10 relaxation of a slab in our DFT code, 2 runs (108 to 128 atoms): 80 to 173 s each on 16 vCPUs (AMD EPYC, Intel Xeon).", "r²SCAN+rVV10 single point of a slab in our DFT code, 2 runs (108 to 128 atoms): 96 to 114 s each on 16 vCPUs (AMD EPYC, Intel Xeon)."]}